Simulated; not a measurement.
{"formula": "Ti4RhBi2", "space_group": "I4/mcm", "property": "magnetic ground state among collinear orders", "method": {"name": "r²SCAN", "program": "dft", "known_error": "On metals with no moment on V to Ni or in an f shell in our tests, it told rightly whether a magnet has a net moment or is an antiferromagnet in 4 of 7, gave moments to 7 of 18 that have no magnetic order, and made weak magnets' moments several times too large. Its competing phases and elements may have used any of our builds. Put on one zero, their energies agreed within 0.13 meV per atom in nine of ten, but about one magnetic run in fifty ended in another state."}, "notes": ["The moments are spins alone, and a site's is that within a sphere whose radius is about 0.4 of its atom's shortest bond.", "The values with spin–orbit coupling rest on a further run, with no atom moved and the spins started along c. All the others leave it out.", "r²SCAN can give a metal moments that are too large, or that the real one lacks, and can choose the wrong order."], "caution": "Some of these results are doubtful; see the notes after them.", "structure": {"cell": {"a": 10.615, "c": 5.049}, "sites": [["Ti", "16k", 0.0854, 0.2001, 0], ["Rh", "4a", 0, 0, 0.25], ["Bi", "8h", 0.1405, 0.6405, 0]], "relaxed_in": "r²SCAN", "starting_structure": "a guess, made by putting other elements into another crystal's structure, and relaxing or resizing it with learned potentials"}, "values": {"magnetic_order": "antiferromagnetic", "kind_of_order_is_decided_in_this_method": true, "net_moment_μB_per_formula_unit": 0.0, "site_moments_μB": {"Ti": [0.55, -0.55]}, "with_spin_orbit": {"sizes_of_spin_moments_μB": {"Ti": 0.56}}, "without_it_on_the_same_k_points": {"sizes_of_spin_moments_μB": {"Ti": 0.56}}, "list_of_orders": [{"order": "spins opposed in half of the Ti–Ti pairs at 3.11 Å, none at 3.22 Å and all at 4.48 Å", "energy_meV_per_magnetic_atom": -8.0}, {"order": "spins opposed in 1/4 of the Ti–Ti pairs at 3.11 Å, all at 3.22 Å and all at 4.48 Å (0.2 to 0.6 μB on Ti)", "energy_meV_per_magnetic_atom": -5.3}, {"order": "the ground state's order (spins opposed in half of the Ti–Ti pairs at 3.11 Å, all at 3.22 Å and all at 4.48 Å)", "energy_meV_per_magnetic_atom": -5.1}, {"order": "spins opposed in half of the Ti–Ti pairs at 3.11 Å, none at 3.22 Å and none at 4.48 Å", "energy_meV_per_magnetic_atom": -3.4}, {"order": "parallel spins", "energy_meV_per_magnetic_atom": 0}]}, "ground_state": {"method": "r²SCAN", "program": "dft", "energy_above_hull_meV_per_atom": 22}, "notes_on_the_results": {"notes": ["By their coarse meshes of k-points, the list's energies can be several meV off.", "Spins are parallel out to 3.06 Å, and opposed in all of the Ti–Ti pairs at 3.11 Å and in all at 3.22 Å.", "This is the lowest state found from 32 collinear starts. The list's distances and energies, per Ti, are from rougher runs with fewer k-points, on the structure relaxed from parallel spins. With the two compared states relaxed and with the full k-points, this state lies 11.4 meV per Ti below parallel spins. The order that is lowest in the list ends 1.0 meV per Ti above this one. The list leaves out further states, from −2.8 up."]}}